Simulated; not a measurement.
{"film": "amorphous Ga–Zn oxide (Ga:Zn = 2:1)", "defect": "an oxygen vacancy", "series": "Oxygen vacancies in amorphous Ga–Zn oxide (Ga:Zn = 2:1), from site to site", "method": "Plane-wave PAW DFT in our DFT code, at the one k-point (¼, ¼, ¼) and at the film's own fixed lattice. r²SCAN found the structures, with the middle of a smooth cutoff at 330 eV in the searches and then at 540 eV. HSE06, DD-PBE0 and HISS are single points at those structures, at 510 eV. DD-PBE0 has 1/ε∞ = 0.313 of exact exchange, by the film's calculated ε∞, and HISS is a double range-separated hybrid. An even number of electrons was relaxed without spin, and then tested for a lower magnetic state in r²SCAN, but in the hybrids only at saddles with a narrow gap. \"HSE06, relaxed\" is no single point, but has each structure converged again in HSE06. At each charge DFT relaxed starting structures about the site, and for a full shell that stayed there a learned potential proposed more. The lowest form at the site was taken, which needn't be the lowest in the cell. Where hops were searched, it then settled, step by step, into any lower minimum that it reaches with its electrons kept, either over less than 0.2 eV or, if that minimum is no hop away, by a way no higher than its lowest hop. Values are for the settled form unless they say otherwise. A vacancy lies at that O site of the perfect film which is left over when all O are matched to those by the least movement, so it can move while trapped electrons stay on some of the same metals. An ionised one often settles at another site, and its main level then includes that move. Annealing, which wasn't done, would let an ionised one find lower sites and the glass close up further about it, and so raise its levels. A hop moves an O or H by over 1.5 Å to another site, or changes what an H is bonded to. It keeps any trapped electrons at every minimum and saddle on its way, and in r²SCAN has a barrier back of at least 0.15 eV. Its barrier is r²SCAN's highest saddle over the start, with no zero-point energy or correction for images. Where it has several, those within 0.1 eV of that one were tested too, and some lower ones, as where its prefactor is large. Its rate adds the waiting time over any of them that lengthens the wait by a quarter or more in some method. An untested one may still be the slowest. A rate is along that one way, and counts no time in any minimum but the start. A hop's end may fall further. A single hop may be undone, so these aren't the activation energies of diffusion. Climbing-image nudged elastic bands (NEBs) ran towards the likeliest neighbouring minima. A saddle was sought at each hump, and any that converged was relaxed down both sides, until saddles, or NEBs with no hump, joined the two ends, or a few rounds had run. The lowest hops found are given, with each sort of end in turn. Rates are from harmonic transition-state theory with quantum modes and no thermal expansion, times Skodje and Truhlar's tunnelling factor for a parabolic barrier. A prefactor is one saddle's rate divided by exp(−barrier/kT), so it includes the zero-point energy, which the barrier leaves out. Every method's rate has r²SCAN's prefactor, in which any other mode within 15 cm⁻¹ of zero counts as 15. The modes are the whole cell's, at the lower cutoff. Structures and charges are r²SCAN's. In, Ga and Zn count as bonded to O within 2.65, 2.35 and 2.5 Å, and to H within 2.45, 2.2 and 2.25. A bond to O is broken or made if it passes that by 0.15 Å on both sides. Coordinates are in Å from the O, the vacant site, the H or the middle of two H.", "film's_making": "The film is modelled by 8 cubic, periodic and stoichiometric cells of 168 atoms, with no surface and no hydrogen of their own. A learned potential cooled each from a melt, at 10 K/ps from 1,900 to 700 K, at no pressure. r²SCAN relaxed the cells to zero pressure, though a cube keeps a shear stress of about 1 GPa, and aged them: it put a vacancy (neutral, and +2) or a proton at each O, or a hydride beside each metal atom, relaxed, undid that and relaxed again, and kept any form that was over 0.04 eV lower with no O–O or metal–metal bond. A wider search can still find lower ones. A sputtered or ALD film isn't made so, and its structure may differ.", "known_errors": "At 34 sites r²SCAN's search was repeated with twice the effort and another seed. Of their 50 lowest barriers, 37 stayed within 0.05 eV. The rest moved by a median of 24%, and three several-fold, mostly as the defect began in another form. At the full cutoff and with opposite finite differences, 12 hops' r²SCAN prefactors moved by 0.08 of a decade (root mean square; 20%), but the harmonic approximation itself wasn't tested. Converged again in cells eight times as large, in r²SCAN at the lower cutoff, 61 barriers moved by 0.10 eV (root mean square; 12% of their mean), and most where the defect rearranges the film widely. Nine more had saddles whose filled level lay over r²SCAN's conduction edge or within 0.3 eV of it, and at least four of those ionised. Even with their electrons kept at the defect, the nine fell by 25% on average (17% in HSE06 at those structures), and two by over 75%. At the same structures, 31 r²SCAN barriers differed in VASP by 0.05 eV (root mean square; 6%). Against the RPA at the same structures, 36 barriers of defects with H were on average 12% lower in r²SCAN, and 7 to 8% in HSE06 and DD-PBE0, while HISS's scattered by 12%. For 24 of bare vacancies, the root mean square difference was 5% in HSE06 and DD-PBE0, 10% in r²SCAN and 14% in HISS. ", "lab_check": "We found no measured barrier or rate that is known to be this defect's, so these values are unchecked. Models of films' anneals and transistors' drift that were built on like calculations have missed their tests against measurements.", "cell": {"atoms": "Ga48 Zn24 O96", "side_Å": 12.8, "film's_density_g/cm³": 5.08}, "site": "cell 4, site 104 (Ga2Zn), an O that was chosen at random, apart from its cell's others", "charges": [{"charge": "+2", "start": {"vacant_O_site_in_the_perfect_film,_which_isn't_the_chosen_one": {"its_metals_(and_how_many_O_each_has)": "Ga at 1.82 Å (4 O), Ga at 1.88 Å (5 O), Zn at 1.92 Å (3 O)", "Bader_charge_e": -1.31, "electron's_potential_energy_over_the_mean_at_O_eV": 0.12}}, "search": "21 relaxations at neighbouring places, 61 NEBs and 76 saddles, after pooling with another search in this cell", "hops": [{"hop": "the vacancy moves", "saddles_on_the_way": 1, "film's_change": {"furthest_move": "O by 1.83 Å", "move_over_0.5_Å": "3 O, 2 Ga and 3 Zn", "bonds_broken": "5 Ga–O and 3 Zn–O", "bonds_made": "2 Ga–O and 2 Zn–O"}, "saddle": {"its_unstable_mode_moves_most": "O", "moving_O's_metals": "Ga at 1.77 Å (4 O), Zn at 1.96 Å (4 O), Ga at 2.16 Å (5 O)", "atoms_within_3.5_Å_of_the_moving_O_xyz": "O 0.00 0.00 0.00; Ga 1.42 0.99 0.35; Zn -0.44 -1.75 0.76; Ga -1.88 0.39 -0.99; O -1.82 -1.43 -0.78; O -0.80 1.23 -2.22; Ga 0.42 -0.10 -2.71; O 2.82 -0.22 0.51; Ga 2.37 -1.66 -0.64; O 1.15 2.21 1.74; O 1.82 2.40 -0.77; O 1.42 -2.75 0.48; O 1.68 -1.38 -2.31; O -2.79 1.63 0.04; O -1.29 -1.80 2.54", "imaginary_wavenumber_cm⁻¹": 92}, "end": {"metals_about_the_emptied_site": "Ga3"}, "end_over_the_start_eV": {"r²SCAN": 0.84, "HSE06": 0.83, "DD-PBE0": 0.84, "HISS": 0.83, "HSE06, relaxed": 0.82}, "barrier_eV": {"r²SCAN": 1.15, "HSE06": 1.14, "DD-PBE0": 1.13, "HISS": 1.11, "HSE06, relaxed": 1.14}, "barrier's_range_across_methods": {"eV": 0.04, "percent_of_their_mean": 3}, "zero-point_change_eV": 0.01, "rates": {"100 °C": {"prefactor_THz": 20.0, "log10_of_the_rate_per_second": {"r²SCAN": -2.2, "HSE06": -2.0, "DD-PBE0": -1.9, "HISS": -1.7, "HSE06, relaxed": -2.0}, "range_in_decades": 0.5}, "250 °C": {"prefactor_THz": 24.0, "log10_of_the_rate_per_second": {"r²SCAN": 2.3, "HSE06": 2.4, "DD-PBE0": 2.5, "HISS": 2.7, "HSE06, relaxed": 2.4}, "range_in_decades": 0.3}, "400 °C": {"prefactor_THz": 26.0, "log10_of_the_rate_per_second": {"r²SCAN": 4.8, "HSE06": 4.9, "DD-PBE0": 5.0, "HISS": 5.1, "HSE06, relaxed": 4.9}, "range_in_decades": 0.3}}}, {"hop": "the vacancy moves", "saddles_on_the_way": 9, "at_the_highest": "a rearrangement on the way", "film's_change": {"furthest_move": "O by 2.83 Å", "move_over_0.5_Å": "12 O, 6 Ga and 5 Zn", "bonds_broken": "8 Ga–O and 5 Zn–O", "bonds_made": "10 Ga–O and 7 Zn–O"}, "saddle": {"its_unstable_mode_moves_most": "O", "moving_O's_metals": "Ga at 1.82 Å (4 O), Zn at 1.94 Å (4 O), Ga at 2.34 Å (5 O)", "atoms_within_3.5_Å_of_the_moving_O_xyz": "O 0.00 0.00 0.00; Ga 0.41 -1.53 0.89; Zn 0.03 1.46 1.28; Ga 2.08 0.66 -0.83; Ga -0.71 1.65 -1.64; Ga -1.97 -1.17 -0.94; O -0.28 -2.55 -0.63; O -1.35 0.05 -2.31; O -1.28 2.36 0.02; O 1.85 1.89 0.61; O 2.15 -1.71 0.24; O 1.07 1.78 -1.99; O -2.32 -1.46 1.09; O 1.92 -0.73 -2.17; Ga 1.46 -2.33 -1.42; O 0.09 -1.87 2.62; O -0.71 1.18 3.03; Zn -3.07 1.62 0.29", "imaginary_wavenumber_cm⁻¹": 123}, "end": {"metals_about_the_emptied_site": "Ga2Zn"}, "end_over_the_start_eV": {"r²SCAN": 1.05, "HSE06": 1.11, "DD-PBE0": 1.13, "HISS": 1.17, "HSE06, relaxed": 1.1}, "barrier_eV": {"r²SCAN": 1.76, "HSE06": 1.88, "DD-PBE0": 1.88, "HISS": 1.91, "HSE06, relaxed": 1.88}, "barrier's_range_across_methods": {"eV": 0.15, "percent_of_their_mean": 8}, "zero-point_change_eV": -0.05, "other_saddles_that_slow_it": [{"over_r²SCAN's_highest_eV": {"r²SCAN": -0.05, "HSE06": -0.06, "DD-PBE0": -0.04, "HISS": 0.0}, "imaginary_wavenumber_cm⁻¹": 59, "zero-point_change_eV": -0.06, "prefactor_THz": {"100 °C": 650.0, "250 °C": 610.0, "400 °C": 590.0}}], "rates": {"100 °C": {"prefactor_THz": 2600.0, "log10_of_the_rate_per_second": {"r²SCAN": -8.6, "HSE06": -10.2, "DD-PBE0": -10.4, "HISS": -11.1, "HSE06, relaxed": -10.1}, "range_in_decades": 2.4}, "250 °C": {"prefactor_THz": 2600.0, "log10_of_the_rate_per_second": {"r²SCAN": -1.9, "HSE06": -3.0, "DD-PBE0": -3.2, "HISS": -3.7, "HSE06, relaxed": -3.0}, "range_in_decades": 1.8}, "400 °C": {"prefactor_THz": 2700.0, "log10_of_the_rate_per_second": {"r²SCAN": 1.8, "HSE06": 0.9, "DD-PBE0": 0.8, "HISS": 0.4, "HSE06, relaxed": 1.0}, "range_in_decades": 1.4}}, "notes": ["Its prefactor is unusually large, as the modes are much softer at the saddle. The harmonic rate may be too high.", "Its rates count the other saddle given too, while the barrier and the prefactor beside them are those of r²SCAN's highest alone. A height over it is from single points at both saddles, as the search left them, with spin tested only at a narrow gap. Relaxed HSE06 takes HSE06's."]}], "notes": ["1 of the lowest hops didn't hold at the full cutoff."]}, {"charge": "0", "start": {"vacant_O_site_in_the_perfect_film": {"its_metals_(and_how_many_O_each_has)": "Ga at 1.83 Å (4 O), Ga at 1.84 Å (5 O), Zn at 2.02 Å (4 O)", "Bader_charge_e": -1.32, "electron's_potential_energy_over_the_mean_at_O_eV": 0.25}, "trapped_electrons": {"of_the_highest_filled_level": "Ga with 3 O has 21% (and gains 0.62 e), Ga with 3 O has 20% (and gains 0.64 e)", "closest_of_those_metals": "Ga–Ga at 2.51 Å, against 3.21 in the perfect film"}}, "search": "14 relaxations at neighbouring places, 13 NEBs and 17 saddles", "ionising": "It can give electrons to the conduction band. In r²SCAN the lowest such way found has its top 1.57 eV over the start. That is only an upper bound, and has no rate, since the band lies well over its true edge at this k-point. That way is lower than any hop that was found at this charge, so in r²SCAN it would probably ionise first.", "hops": [{"hop": "the vacancy moves", "saddles_on_the_way": 1, "film's_change": {"furthest_move": "O by 2.68 Å", "move_over_0.5_Å": "1 O and 2 Zn", "bonds_broken": "1 Ga–O and 2 Zn–O", "bonds_made": "2 Ga–O"}, "saddle": {"its_unstable_mode_moves_most": "O", "moving_O's_metals": "Zn at 1.93 Å (3 O), Ga at 1.96 Å (4 O), Ga at 2.09 Å (4 O)", "atoms_within_3.5_Å_of_the_moving_O_xyz": "O 0.00 0.00 0.00; Zn 0.78 -1.42 1.05; Ga -1.01 0.47 -1.61; Ga 0.40 1.69 1.17; O -1.07 2.38 0.21; Ga 1.29 -1.11 -2.05; O 2.12 1.80 0.53; Zn -1.51 -0.26 2.43; O -2.76 0.37 -0.81; O 2.57 -0.94 0.99; O -2.34 -1.68 1.20; Ga 3.15 0.42 -0.09; O -0.62 2.19 -2.32; Ga -2.76 1.68 0.50; O 2.95 -0.32 -1.75", "imaginary_wavenumber_cm⁻¹": 346}, "end": {"trapped_electrons": {"of_the_highest_filled_level": "Zn with 3 O has 16% (and gains 0.45 e), Ga with 3 O has 16% (and gains 0.59 e), Zn with 3 O has 11% (and gains 0.26 e)", "closest_of_those_metals": "Zn–Ga at 2.53 Å, against 3.26 in the perfect film"}, "metals_about_the_emptied_site": "GaZn2"}, "end_over_the_start_eV": {"r²SCAN": -0.48, "HSE06": -0.52, "DD-PBE0": -0.51, "HISS": -0.49, "HSE06, relaxed": -0.54}, "barrier_eV": {"r²SCAN": 2.45, "HSE06": 2.65, "DD-PBE0": 2.88, "HISS": 3.15, "HSE06, relaxed": 2.63}, "barrier's_range_across_methods": {"eV": 0.7, "percent_of_their_mean": 25}, "zero-point_change_eV": -0.07, "rates": {"100 °C": {"prefactor_THz": 2000.0, "log10_of_the_rate_per_second": {"r²SCAN": -17.8, "HSE06": -20.5, "DD-PBE0": -23.5, "HISS": -27.3, "HSE06, relaxed": -20.2}, "range_in_decades": 9.4}, "250 °C": {"prefactor_THz": 1600.0, "log10_of_the_rate_per_second": {"r²SCAN": -8.4, "HSE06": -10.3, "DD-PBE0": -12.5, "HISS": -15.2, "HSE06, relaxed": -10.1}, "range_in_decades": 6.7}, "400 °C": {"prefactor_THz": 1400.0, "log10_of_the_rate_per_second": {"r²SCAN": -3.2, "HSE06": -4.7, "DD-PBE0": -6.4, "HISS": -8.5, "HSE06, relaxed": -4.5}, "range_in_decades": 5.2}}, "notes": ["At the saddle, in DD-PBE0 and HISS, two electrons are unpaired, though the structure was found without spin.", "Its prefactor is unusually large, as the modes are much softer at the saddle. The harmonic rate may be too high."]}]}], "note_on_the_runs": "A run of rough relaxations has up to four, with the time of all and the steps of the longest.", "run_times": ["rough r²SCAN relaxations of a search, in our DFT code, 11 runs (167 atoms): 151 to 3,095 s each on 4 vCPUs (AMD EPYC, Intel Xeon).", "rough r²SCAN bands, with their saddles and descents, in our DFT code, 42 runs (167 atoms): 216 to 14,623 s each on 4 vCPUs (AMD EPYC, Intel Xeon).", "rough r²SCAN bands, with their saddles and descents, in our DFT code, 32 runs (167 atoms): 116 to 1,699 s each on 8 vCPUs (AMD EPYC, AMD EPYC 9755, Intel Xeon).", "a rough r²SCAN saddle and its descents, in our DFT code, 7 runs (167 atoms): 267 to 902 s each on 4 vCPUs (AMD EPYC, AMD EPYC 9755, Intel Xeon).", "r²SCAN saddle search and single point, in our DFT code, 3 runs (167 atoms): 176 to 725 s each on 8 vCPUs (AMD EPYC, AMD EPYC 9755).", "single points in HSE06, DD-PBE0, HISS, with the search for lower states, in our DFT code, 7 runs (167 atoms): 37 to 292 s each on one H100.", "HSE06 saddle search and single point, in our DFT code, 3 runs (167 atoms): 25 to 69 s each on one H100.", "r²SCAN relaxation and single point, in our DFT code, 3 runs (167 atoms): 196 to 330 s each on 8 vCPUs (AMD EPYC, AMD EPYC 9755).", "HSE06 relaxation and single point, in our DFT code, 4 runs (167 atoms): 22 to 29 s each on one H100.", "the whole cell's rough r²SCAN force constants, by finite differences, in our DFT code, 4 runs (167 atoms): 155 to 209 s each on one H100.", "the whole cell's rough r²SCAN force constants, by finite differences, in our DFT code, 3 runs (167 atoms): 3,549 to 3,716 s each on 16 vCPUs (AMD EPYC).", "r²SCAN relaxation and single point, in our DFT code (167 atoms): 12 s on one H100.", "r²SCAN saddle search and single point, in our DFT code (167 atoms): 19 s on one H100.", "single points in r²SCAN, HSE06, DD-PBE0, HISS, with the search for lower states, in our DFT code, 2 runs (167 atoms): 40 to 49 s each on one H100."]}